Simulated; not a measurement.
{"material": "amorphous Si₆₃La₂₇Sc₁₀ oxynitride with 20% N", "family": "silicate, aluminate and oxynitride glasses", "design": {"Al": 0, "Mg": 0, "Sr": 0, "La": 27, "Y": 0, "Sc": 10, "Ta": 0, "Ti": 0, "nitrogen": 20}, "nominal_atomic_percent": {"Si": 23.77, "La": 10.19, "Sc": 3.77, "O": 49.81, "N": 12.45}, "method": "One small cell of this glass, which a learned potential quenched from the melt. r²SCAN in the DFT code relaxed the atoms without spin, in a cell whose volume the potential had set, and HSE06 was run on the result. A gap lies between a cell's highest filled and lowest empty levels at Γ, so tail and defect states count. The formation energy is from the elements' crystals and O₂ and N₂ molecules, with no correction. The quench is many orders of magnitude faster than any real melt's, and the glass has no hydrogen or pores, so a deposited film may be denser or lighter. This composition may crystallise, unmix or lose nitrogen when it is really melted.", "check_against_measurements": "None of these values has been checked against measurements.", "atoms_in_the_cell": {"La": 8, "N": 10, "O": 40, "Sc": 2, "Si": 20}, "shows_crystalline_order": false, "formation_energy_ev_per_atom": -2.788, "r2scan_gap_ev": 3.333, "hse06_gap_ev": 4.524, "relaxation": {"converged": true, "steps": 14, "energy_change_ev": -0.192, "largest_force_left_ev_per_angstrom": 0.014}, "structure_from_the_learned_potential": {"cubic_cell_side_angstrom": 10.352, "positions_angstrom": {"La": [[2.288, 3.731, 4.432], [2.751, 9.873, 5.41], [9.272, 6.048, 0.087], [3.86, 6.857, 8.39], [10.128, 0.776, 0.469], [6.633, 1.667, 0.373], [3.119, 0.549, 1.749], [9.483, 6.62, 4.005]], "N": [[7.907, 9.896, 1.628], [6.184, 1.282, 4.964], [5.892, 9.734, 10.26], [6.02, 6.492, 4.514], [1.353, 6.814, 2.073], [9.965, 8.652, 3.105], [6.955, 7.182, 0.761], [1.029, 1.52, 5.305], [2.808, 3.978, 9.184], [8.896, 0.745, 4.097]], "O": [[3.052, 4.095, 6.618], [1.268, 9.386, 0.918], [5.532, 5.431, 9.651], [5.304, 1.822, 2.309], [2.561, 4.398, 1.573], [7.5, 8.738, 4.161], [4.007, 6.585, 0.882], [9.198, 7.645, 8.741], [2.374, 9.112, 3.253], [3.571, 1.576, 4.124], [8.088, 6.952, 6.292], [1.0, 5.761, 5.171], [5.785, 5.086, 2.055], [5.003, 3.752, 4.197], [4.962, 9.077, 4.866], [0.065, 0.68, 7.751], [3.567, 8.934, 8.97], [8.309, 9.546, 7.054], [0.059, 7.879, 6.394], [0.703, 3.253, 7.423], [5.903, 3.064, 8.651], [5.755, 7.806, 7.015], [2.571, 1.269, 7.346], [1.381, 5.865, 7.769], [6.166, 5.232, 7.115], [8.284, 1.76, 6.503], [7.984, 4.687, 9.142], [3.627, 5.777, 3.377], [10.293, 3.139, 3.544], [0.879, 0.957, 2.658], [4.099, 1.149, 9.862], [8.318, 1.008, 9.132], [5.538, 8.599, 2.395], [1.73, 2.099, 0.505], [0.388, 4.333, 0.019], [8.825, 5.058, 2.452], [7.871, 3.236, 4.142], [2.667, 7.616, 6.383], [5.144, 0.321, 7.705], [8.577, 2.531, 1.558]], "Sc": [[4.007, 2.407, 8.256], [6.207, 9.901, 6.257]], "Si": [[1.067, 1.714, 6.946], [6.506, 4.555, 8.606], [1.306, 6.78, 6.385], [1.841, 3.699, 0.218], [6.462, 6.581, 6.239], [8.791, 0.717, 7.639], [2.804, 6.014, 1.915], [5.653, 6.152, 0.798], [6.654, 8.825, 1.087], [5.195, 5.26, 3.574], [1.925, 4.284, 7.794], [0.093, 1.476, 3.941], [4.673, 10.078, 9.192], [7.775, 1.78, 4.916], [5.128, 2.07, 3.909], [5.933, 8.204, 3.904], [8.984, 8.004, 7.233], [8.588, 9.651, 3.16], [1.144, 8.494, 2.309], [8.835, 3.493, 2.815]]}}, "structure_relaxed_by_dft": {"cubic_cell_side_angstrom": 10.352, "positions_angstrom": {"La": [[2.279, 3.732, 4.428], [2.794, 9.882, 5.422], [9.294, 6.088, 0.127], [3.848, 6.893, 8.423], [10.118, 0.754, 0.483], [6.622, 1.662, 0.374], [3.139, 0.516, 1.71], [9.417, 6.611, 4.045]], "N": [[7.845, 9.886, 1.635], [6.169, 1.291, 4.931], [5.708, 9.747, 0.028], [6.02, 6.497, 4.57], [1.359, 6.813, 2.045], [9.931, 8.62, 3.051], [6.937, 7.201, 0.695], [1.033, 1.481, 5.292], [2.81, 3.946, 9.173], [8.884, 0.753, 4.048]], "O": [[3.062, 4.104, 6.612], [1.284, 9.364, 0.92], [5.509, 5.394, 9.679], [5.287, 1.865, 2.285], [2.584, 4.392, 1.584], [7.505, 8.728, 4.181], [4.001, 6.596, 0.877], [9.282, 7.715, 8.774], [2.352, 9.107, 3.29], [3.562, 1.591, 4.112], [8.099, 6.919, 6.361], [0.989, 5.738, 5.165], [5.807, 5.14, 2.093], [4.986, 3.767, 4.198], [5.008, 9.086, 4.913], [0.075, 0.712, 7.761], [3.508, 8.978, 8.896], [8.35, 9.514, 7.023], [0.066, 7.854, 6.368], [0.714, 3.264, 7.377], [5.928, 3.073, 8.636], [5.786, 7.836, 7.063], [2.59, 1.292, 7.319], [1.411, 5.875, 7.773], [6.124, 5.249, 7.144], [8.238, 1.688, 6.496], [8.003, 4.746, 9.108], [3.635, 5.811, 3.39], [10.317, 3.117, 3.528], [0.871, 0.909, 2.646], [4.08, 1.207, 9.778], [8.291, 0.911, 9.118], [5.523, 8.521, 2.435], [1.728, 2.103, 0.527], [0.426, 4.38, 0.004], [8.845, 5.062, 2.458], [7.89, 3.249, 4.151], [2.676, 7.598, 6.349], [5.182, 0.283, 7.696], [8.58, 2.521, 1.561]], "Sc": [[4.032, 2.458, 8.206], [6.261, 9.905, 6.271]], "Si": [[1.081, 1.723, 6.931], [6.519, 4.572, 8.628], [1.317, 6.759, 6.368], [1.849, 3.696, 0.229], [6.467, 6.593, 6.296], [8.804, 0.683, 7.639], [2.808, 6.014, 1.919], [5.648, 6.16, 0.799], [6.606, 8.814, 1.095], [5.193, 5.278, 3.594], [1.927, 4.288, 7.79], [0.103, 1.452, 3.918], [4.627, 10.102, 9.177], [7.766, 1.775, 4.891], [5.112, 2.082, 3.877], [5.939, 8.192, 3.938], [9.028, 7.983, 7.264], [8.566, 9.638, 3.142], [1.144, 8.481, 2.316], [8.86, 3.495, 2.806]]}}, "run_times": ["a learned potential's quench at 7 K/ps in LAMMPS, 4 melts to a run, 4 runs (400 to 403 atoms): 2,684 to 2,758 s each on 4 vCPUs (Intel Xeon).", "a learned potential's quench of 6 small cells in LAMMPS (82 atoms): 300 s on 4 vCPUs (AMD EPYC).", "r²SCAN relaxation, 6 runs (77 to 82 atoms): 40 to 132 s each on 16 vCPUs (AMD EPYC, Intel Xeon).", "r²SCAN single point, 6 runs (77 to 82 atoms): 7 to 20 s each on 16 vCPUs (AMD EPYC, Intel Xeon).", "HSE06 single point, 6 runs (77 to 82 atoms): 17 to 31 s each on 16 vCPUs (AMD EPYC, Intel Xeon)."]}